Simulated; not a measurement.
{"formula": "La6Al2SiS14", "space_group": "P3", "property": "elastic stiffness", "method": {"name": "r²SCAN, from the stresses under strains of about 1% with the atoms relaxed, at 0 K", "program": "dft", "known_error": "In our tests of r²SCAN on semiconductors and insulators without moments, the bulk modulus was typically 6% from the measured one (167 crystals), and the shear modulus 4%, mostly too high (57)."}, "notes": ["The constants are the independent ones, in Voigt's notation, with x along a and y in the plane of a and b.", "The first three moduli are a polycrystal's, as Hill's means of Reuss's and Voigt's bounds, and they give the sound speeds and the Debye temperature. The hydrostatic bulk modulus is a single crystal's, in the limit of zero pressure. The minimum conductivity is Cahill's estimate of what vibrations alone would carry in the same solid fully disordered, at high temperature, and isn't the crystal's.", "An elastically stable crystal can still have unstable vibrations.", "The remaining notes are on the crystal's structure and ground state.", "The gap in r²SCAN is typically 20 to 30% too narrow, by our tests."], "values": {"bulk_modulus_GPa": 62.3, "shear_modulus_GPa": 31.7, "young_modulus_GPa": 81.4, "poisson_ratio": 0.28, "elastically_stable": true, "elastic_constants_GPa": {"C11": 112, "C12": 40.3, "C13": 45.2, "C33": 80.7, "C44": 34.4, "C14": 2.2, "C15": 2.3}, "density_g_per_cm3": 4.19, "hydrostatic_bulk_modulus_GPa": 61.7, "bulk_modulus_bounds_GPa": [61.7, 62.8], "shear_modulus_bounds_GPa": [31.0, 32.5], "universal_anisotropy_index": 0.26, "bulk_over_shear_modulus": 1.96, "young_moduli_along_x_y_z_GPa": [83.4, 83.4, 53.8], "linear_compressibilities_along_x_y_z_per_TPa": [4.34, 4.34, 7.53], "longitudinal_sound_speed_km_per_s": 4.99, "transverse_sound_speed_km_per_s": 2.75, "mean_sound_speed_km_per_s": 3.07, "debye_temperature_K": 319, "minimum_lattice_thermal_conductivity_W_per_m_K": 0.71}, "structure": {"cell": {"a": 10.287, "c": 5.895}, "sites": [["La", "3d", 0.1009, 0.2999, 0], ["La", "3d", 0.46, 0.4311, 0.5121], ["Al", "1a", 0, 0, 0.5855], ["Al", "1b", "1/3", "2/3", 0.7407], ["Si", "1c", "2/3", "1/3", 0.0915], ["S", "1a", 0, 0, 0.2122], ["S", "1c", "2/3", "1/3", 0.7348], ["S", "3d", 0.1032, 0.5817, 0.9683], ["S", "3d", 0.1818, 0.4349, 0.5103], ["S", "3d", 0.2312, 0.1468, 0.73], ["S", "3d", 0.4487, 0.1903, 0.2288]], "relaxed_in": "r²SCAN", "starting_structure": "a guess, made by putting other elements into another crystal's structure, and relaxing or resizing it with learned potentials"}, "ground_state": {"method": "r²SCAN", "program": "dft", "energy_above_hull_meV_per_atom": 0, "magnetic_order": "none"}, "run_times": {"this_property": ["r²SCAN relaxation in a fixed cell for the elastic constants, 5 runs (23 atoms, 36 k-points): from 22 s (3 steps) to 55 s (5 steps) on 16 vCPUs (AMD EPYC), summing to 3.9 min."]}}